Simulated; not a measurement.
{"formula": "Gd2I5", "space_group": "P2_1/m", "property": "Bader charges", "method": {"name": "r²SCAN+rVV10, with Bader's analysis of the density", "program": "our DFT code", "known_error": "In our tests on over 100 crystals, our DFT code's and VASP's mean charges of an element differed by 0.01 e in the median, and by about 0.3 e at most, in perchlorates, where our DFT code's match a calculation with all the electrons."}, "notes": ["A Bader charge is not an oxidation state: in a salt it's usually smaller, and in an alloy it also counts how the atoms share the space.", "Our own script averages the atoms' charges, and gives any maximum of the density on a bond between two like atoms of a non-metal or metalloid to those atoms.", "The values leave out spin–orbit coupling.", "The remaining notes are on the crystal's structure and ground state.", "The ground state's two gaps alone don't show whether spin–orbit coupling has inverted the bands.", "With spin–orbit coupling a gap in r²SCAN+rVV10 is usually too narrow, unless the bands are inverted, so it needn't be nearer the real one than the gap without.", "r²SCAN+rVV10 can choose the wrong magnetic order, or give one to a crystal that really has none."], "caution": "The crystal's structure or ground state is in some doubt; see the notes after the results.", "structure": {"cell": {"a": 8.728, "b": 4.204, "c": 14.302, "beta": 91.33}, "sites": [["Gd", "2e", 0.102, 0.25, 0.153], ["Gd", "2e", 0.5891, 0.25, 0.6599], ["I", "2e", 0.1407, 0.25, 0.9254], ["I", "2e", 0.3101, 0.25, 0.4887], ["I", "2e", 0.646, 0.25, 0.2799], ["I", "2e", 0.64, 0.25, 0.8815], ["I", "2e", 0.9485, 0.25, 0.6862]], "relaxed_in": "r²SCAN+rVV10", "starting_structure": "a guess, made by putting other elements into another crystal's structure, and relaxing or resizing it with learned potentials"}, "values": {"mean_charges_e": {"Gd": 1.66, "I": -0.67}, "mean_basin_volumes_Å3": {"Gd": 20.1, "I": 43.8}}, "ground_state": {"method": "r²SCAN+rVV10", "program": "our DFT code", "energy_above_hull_meV_per_atom": 9, "magnetic_order": "ferromagnetic", "kind_of_order_is_decided_in_this_method": false}, "notes_on_the_results": {"notes": ["The remaining notes are on the crystal's structure and ground state.", "The crystal's relaxation moved far from the starting structure.", "The magnetic order is undecided, since the lowest states are too close to rank with confidence.", "In r²SCAN+rVV10, a gap as narrow as this crystal's is often half the real one, or less."]}, "run_times": {"this_property": ["Our DFT code, r²SCAN+rVV10 single point with Bader charges (14 atoms, 96 k-points, spin-polarised): 4.1 min on 16 vCPUs (Intel Xeon)."]}}